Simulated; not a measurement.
{"formula": "LuYO3", "space_group": "C2", "property": "effective masses", "method": {"name": "r²SCAN without spin–orbit coupling or phonons, as the bare bands' conductivity masses, averaged over each edge's carriers at 300 K", "program": "The DFT code and BoltzTraP2 26.3.1", "known_error": "We have no test on bands as narrow as its holes', whose masses depend strongly on the functional, and whose real carriers often hop as small polarons, while in our tests the electrons' masses of 12 semiconductors were 8% off HSE06's."}, "notes": ["A carrier's mass is the harmonic mean over directions.", "The distance to the next band is the least at one k-point, among the states within 0.1 eV of the edge.", "r²SCAN puts lutetium's filled 4f level too high, so it may form the valence top here or mix into it, where a real crystal's doesn't.", "Coordinates of k are in the reciprocal axes of the conventional cell.", "The remaining notes are on the crystal's structure and ground state.", "The gap in r²SCAN is typically 20 to 30% too narrow, by our tests."], "values": {"electron_mass_mₑ": 0.51, "electron_masses_by_direction_mₑ": {"along b": 0.52, "across that direction": 0.51}, "electron_density_of_states_mass_mₑ": 0.5, "effective_density_of_conduction_states_at_300_K_per_cm3": 8.9e+18, "conduction_bottom_at": "Γ", "distance_to_the_next_conduction_band_eV": 0.59, "hole_mass_mₑ": 4.9, "hole_masses_by_direction_mₑ": {"at 10° from c": 3.6, "along b": 5.8, "at 10° from the normal to the bc plane": 6.0}, "hole_density_of_states_mass_mₑ": 7.7, "effective_density_of_valence_states_at_300_K_per_cm3": 5.4e+20, "valence_top_at": "near k = (0.26, 0, 0)", "distance_to_the_next_valence_band_eV": 0.0}, "structure": {"cell": {"a": 14.822, "b": 10.485, "c": 10.481, "beta": 135}, "sites": [["Lu", "2a", 0, 0, 0], ["Lu", "2a", 0, 0.4987, 0], ["Lu", "4c", 0.2181, 0.4671, 0.9683], ["Lu", "4c", 0.249, 0.2171, 0.2156], ["Lu", "4c", 0.2491, 0.717, 0.2806], ["Y", "2b", 0, 0.4357, 0.5], ["Y", "2b", 0, 0.9343, 0.5], ["Y", "4c", 0.0009, 0.217, 0.7515], ["Y", "4c", 0.0024, 0.7175, 0.7549], ["Y", "4c", 0.2187, 0.9671, 0.4684], ["O", "4c", 0.0994, 0.3477, 0.9925], ["O", "4c", 0.0989, 0.8472, 0.2039], ["O", "4c", 0.101, 0.0886, 0.4936], ["O", "4c", 0.1016, 0.5882, 0.7109], ["O", "4c", 0.1278, 0.5756, 0.2768], ["O", "4c", 0.1299, 0.3566, 0.4793], ["O", "4c", 0.1302, 0.0733, 0.9791], ["O", "4c", 0.1323, 0.8589, 0.785], ["O", "4c", 0.1407, 0.1195, 0.2578], ["O", "4c", 0.1422, 0.8123, 0.5228], ["O", "4c", 0.1442, 0.616, 0.0255], ["O", "4c", 0.1454, 0.316, 0.7663]], "relaxed_in": "r²SCAN", "starting_structure": "a guess, made by putting other elements into another crystal's structure, and relaxing or resizing it with learned potentials"}, "ground_state": {"method": "r²SCAN", "program": "dft", "energy_above_hull_meV_per_atom": 3, "magnetic_order": "none"}, "notes_on_the_results": {"notes": ["The valence band comes within 0.02 eV of its top at Γ too."]}, "run_times": {"this_property": ["r²SCAN single point with band energies, 6 runs (40 atoms, 24 k-points): from 22 s (bands at 1 k-point) to 3.6 min (bands at 320 k-points) on 16 vCPUs (AMD EPYC), summing to 12 min.", "BoltzTraP2, band interpolation and Boltzmann transport (40 atoms, 13 bands, 391 irreducible k-points): 6 s on 4 vCPUs (AMD EPYC).", "Together these used 3.2 vCPU-hours."]}}